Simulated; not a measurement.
{"formula": "Fr2PbI2Cl2", "space_group": "I4/mmm", "property": "Bader charges", "method": {"name": "r²SCAN+rVV10, with Bader's analysis of the density", "program": "our DFT code", "known_error": "In our tests on over 100 crystals, our DFT code's and VASP's mean charges of an element differed by 0.01 e in the median, and by about 0.3 e at most, in perchlorates, where our DFT code's match a calculation with all the electrons."}, "notes": ["A Bader charge is not an oxidation state: in a salt it's usually smaller, and in an alloy it also counts how the atoms share the space.", "Our own script averages the atoms' charges, and gives any maximum of the density on a bond between two like atoms of a non-metal or metalloid to those atoms.", "The values leave out spin–orbit coupling.", "The remaining notes are on the crystal's structure and ground state.", "Nearly all the compounds of Fr from which the hull is built are copies of like elements' compounds, so a missing competing phase is likelier than usual.", "Without spin–orbit coupling, the gap in r²SCAN+rVV10 of a halide of Tl or Pb is typically about 10% too narrow.", "With spin–orbit coupling a gap in r²SCAN+rVV10 is usually too narrow, so it needn't be nearer the real one than the gap without."], "values": {"mean_charges_e": {"Fr": 0.85, "Pb": 1.2, "I": -0.71, "Cl": -0.75}, "mean_basin_volumes_Å3": {"Fr": 45.4, "Pb": 23.9, "I": 59.4, "Cl": 32.9}}, "structure": {"cell": {"a": 5.673, "c": 19.113}, "sites": [["Fr", "4e", 0, 0, 0.3707], ["Pb", "2a", 0, 0, 0], ["I", "4e", 0, 0, 0.1677], ["Cl", "4c", 0, 0.5, 0]], "relaxed_in": "r²SCAN+rVV10", "starting_structure": "a guess, made by putting other elements into another crystal's structure, with its cell estimated from like compounds, by learned potentials and a fit to DFT's volumes"}, "ground_state": {"method": "r²SCAN+rVV10", "program": "our DFT code", "energy_above_hull_meV_per_atom": 0, "magnetic_order": "none"}, "notes_on_the_results": {"notes": ["The basins leave out 3% of the cell, where the density is under 0.001 electrons per bohr³."]}, "run_times": {"this_property": ["Our DFT code, r²SCAN+rVV10 single point with Bader charges (7 atoms, 147 k-points): 34 s on 4 vCPUs (Intel Xeon)."]}}